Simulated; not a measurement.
{"formula": "V6MnNi", "space_group": "Pm-3", "property": "plasma frequency and Fermi velocity", "method": {"name": "r²SCAN", "program": "The DFT code and BoltzTraP2 26.3.1", "known_error": "In our tests on 28 metals, its plasma frequencies missed the measured ones by 13% in the median and were mostly too high, most of all in the magnets Fe and FeSn, at 1.7 and 2.6 times the measured."}, "notes": ["BoltzTraP2 interpolated the bands from 121 irreducible k-points. The sums over the Fermi surface are at 300 K, without spin–orbit coupling. The plasma frequency is Drude's, unscreened. All electrons are taken to have one mean free path λ, which isn't calculated. Correlations that make electrons heavier are left out.", "These are the figures of the magnetic order that is given, and can change much with that order.", "The remaining notes are on the crystal's structure and ground state.", "r²SCAN can give a metal moments that are too large, or that the real one lacks, and can choose the wrong order."], "structure": {"cell": {"a": 4.662}, "sites": [["V", "6f", 0.2491, 0, 0.5], ["Mn", "1a", 0, 0, 0], ["Ni", "1b", 0.5, 0.5, 0.5]], "relaxed_in": "r²SCAN", "starting_structure": "a guess, made by putting other elements into another crystal's structure, and relaxing or resizing it with learned potentials"}, "values": {"plasma_frequency_eV": 3.65, "rms_fermi_velocity_1e5_m_per_s": 2.7, "resistivity_times_mean_free_path_1e-16_ohm_m2": 10.7, "spin_polarisation_of_current_percent": -8}, "ground_state": {"method": "r²SCAN", "program": "dft", "energy_above_hull_meV_per_atom": 21, "magnetic_order": "ferrimagnetic"}, "notes_on_the_results": {"notes": ["The mean plasma frequency is 2.48 eV for the majority spin and 2.68 eV for the minority spin, which add in squares. In these sums the two spins have 0.58 and 0.31 states per eV and atom, with root-mean-square velocities of 2.26 and 3.37 × 10⁵ m/s. With one relaxation time, the current's spin polarisation is 8%, in favour of the minority spin."]}, "run_times": {"this_property": ["r²SCAN single point with band energies (8 atoms, 864 k-points, bands at 48 k-points, spin-polarised): 17 s on 4 vCPUs (AMD EPYC).", "r²SCAN single point with band energies, 2 runs (8 atoms, 864 k-points, spin-polarised): 10 s (bands at 121 k-points) and 30 s (bands at 320 k-points) on 16 vCPUs (AMD EPYC).", "BoltzTraP2, band interpolation and Boltzmann transport, 2 runs (8 atoms): 5 s (14 bands, 48 irreducible k-points) and 5 s (15 bands, 121 irreducible k-points) on 4 vCPUs (AMD EPYC).", "Together these used 12 vCPU-minutes."]}}